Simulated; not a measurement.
{"formula": "La2CuIrO6", "space_group": "P2_1/m", "property": "Bader charges", "method": {"name": "r²SCAN+U (U = 3 eV on Cu), with Bader's analysis of the density", "program": "our DFT code", "known_error": "In our tests on over 100 crystals, our DFT code's and VASP's mean charges of an element differed by 0.01 e in the median, and by about 0.3 e at most, in perchlorates, where our DFT code's match a calculation with all the electrons."}, "notes": ["Sites are numbered by element in the order of the structure's list, and are given only where an element's atoms differ by 0.05 e or more.", "A Bader charge is not an oxidation state: in a salt it's usually smaller, and in an alloy it also counts how the atoms share the space.", "Our own script averages the atoms' charges, and gives any maximum of the density on a bond between two like atoms of a non-metal or metalloid to those atoms.", "Electrons between the atoms, as in an electride, count as an atom's unless the density has a maximum there.", "The values leave out spin–orbit coupling.", "The remaining notes are on the crystal's structure and ground state.", "The magnetic orders were compared without spin–orbit coupling, which is strong on Ir, and can change which is lowest.", "r²SCAN+U can choose the wrong magnetic order, or give one to a crystal that really has none."], "caution": "The crystal's structure or ground state is in some doubt; see the notes after the results.", "structure": {"cell": {"a": 7.67, "b": 7.641, "c": 8.551, "beta": 91.43}, "sites": [["La", "2e", 0.2143, 0.25, 0.2461], ["La", "2e", 0.2276, 0.25, 0.7991], ["La", "2e", 0.7185, 0.25, 0.7866], ["La", "2e", 0.7233, 0.25, 0.2412], ["Cu", "2a", 0, 0, 0], ["Cu", "2b", 0.5, 0, 0], ["Ir", "2c", 0, 0, 0.5], ["Ir", "2d", 0.5, 0, 0.5], ["O", "2e", 0.0776, 0.25, 0.5323], ["O", "2e", 0.4733, 0.25, 0.4304], ["O", "2e", 0.5389, 0.25, 0.0167], ["O", "2e", 0.9625, 0.25, 0.973], ["O", "4f", 0.0437, 0.5424, 0.7299], ["O", "4f", 0.2477, 0.5442, 0.4337], ["O", "4f", 0.2508, 0.0396, 0.0371], ["O", "4f", 0.4488, 0.0445, 0.7282]], "relaxed_in": "r²SCAN+U (U = 3 eV on Cu)", "starting_structure": "a guess, made by putting other elements into another crystal's structure, and relaxing or resizing it with learned potentials"}, "values": {"mean_charges_e": {"La": 2.16, "Cu": 1.16, "Ir": 1.71, "O": -1.2}, "charges_of_unlike_sites_e": {"O1": -1.09, "O2": -1.1, "O3": -1.27, "O4": -1.28, "O5": -1.23, "O6": -1.09, "O7": -1.27, "O8": -1.23}, "mean_basin_volumes_Å3": {"La": 17.5, "Cu": 8.6, "Ir": 12.4, "O": 11.5}}, "ground_state": {"method": "r²SCAN+U", "program": "our DFT code", "energy_above_hull_meV_per_atom": 18, "magnetic_order": "ferrimagnetic", "kind_of_order_is_decided_in_this_method": false}, "notes_on_the_results": {"notes": ["The remaining notes are on the crystal's structure and ground state.", "The magnetic order is undecided, since the lowest states are too close to rank with confidence.", "In its magnetic order, a distortion shifts atoms by up to 0.03 Å, which is averaged out in the structure that is given.", "The crystal comes out as a metal with its U, which suits insulators: a U favours moments, and an order of charges or orbitals that would open a gap can be missed."]}, "run_times": {"this_property": ["Our DFT code, r²SCAN+U single point with Bader charges (40 atoms, 192 k-points, spin-polarised): 5.5 min on 32 vCPUs (Intel Xeon)."]}}